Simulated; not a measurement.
{"formula": "Ba7Zr(BO3)6", "space_group": "R-3", "property": "phonon spectrum", "method": {"name": "harmonic phonons by finite displacements in r²SCAN", "program": "The DFT code for the forces and phonopy 4.13 for the interpolation, with our own scripts for the force constants and sums", "known_error": "In our tests of r²SCAN on insulators without moments, the highest optical frequency at Γ, without any longitudinal shift, was typically 1.3% from the measured one (91 crystals) and the entropy at 298 K 1.2% (62), with nine in ten within about 6 and 4%, but one soft polar mode was 30% too low."}, "notes": ["The force constants are from frozen waves at 4 distinct wavevectors, on a superlattice that is at least 16 Å across.", "The LO–TO splitting is from Born charges and ε∞ found by perturbation theory with r²SCAN.", "The optical frequencies at Γ are without the shift of the longitudinal modes.", "The sums over the modes are given whether or not the crystal survives to each temperature, and leave out anharmonicity and thermal expansion.", "An instability between the calculated wavevectors could be missed, as could a weak one to a uniform strain.", "The Debye temperature is that of a Debye spectrum with the same mean frequency, and can lie far from the usual one, which rests on the sound waves.", "The dispersion's lines are in the reciprocal axes of the conventional cell, and run from Γ up to the wave that doubles the primitive cell. A point with * is interpolated, which is least sure for the lowest branches, and can make a real mode imaginary. At ζ = 0 the longitudinal modes have their shift for that direction. Only the lowest and the highest modes are listed, and … stands for the rest.", "Wavevectors q are in the reciprocal axes of the conventional cell. After ≡ comes the shortest equivalent one.", "The remaining notes are on the crystal's structure and ground state.", "The gap in r²SCAN is typically 20 to 30% too narrow, by our tests."], "values": {"has_imaginary_modes": false, "highest_frequency_cm-1": 1350, "optical_frequencies_at_gamma_cm-1": [56, 62, 65, 65, 76, 76, 76, 76, 81, 82, 98, 98, 103, 112, 112, 112, 125, 125, 128, 136, 136, 141, 147, 147, 157, 157, 172, 177, 180, 180, 182, 188, 189, 189, 207, 207, 216, 217, 217, 235, 235, 238, 245, 245, 245, 259, 259, 273, 273, 274, 298, 298, 305, 316, 316, 318, 344, 558, 562, 562, 562, 562, 563, 602, 610, 610, 614, 614, 620, 744, 744, 749, 757, 757, 763, 906, 914, 914, 918, 918, 944, 1129, 1132, 1132, 1160, 1160, 1237, 1298, 1298, 1305, 1310, 1310, 1320], "highest_longitudinal_frequency_at_gamma_cm-1": 1350, "frequencies_at_zone_boundary_cm-1": {"q = (1/2, 0, 1/2)": [43, 49, 49, 56, 57, 57, 61, 70, 76, 82, 82, 82, 87, 91, 92, 103, 110, 112, 116, 118, 125, 130, 133, 136, 142, 150, 153, 158, 166, 170, 172, 173, 180, 187, 189, 193, 195, 201, 206, 207, 216, 221, 234, 239, 241, 247, 248, 253, 257, 258, 266, 280, 282, 305, 306, 313, 315, 324, 345, 359, 557, 559, 560, 563, 567, 568, 605, 607, 610, 611, 616, 626, 744, 746, 750, 757, 760, 760, 911, 914, 917, 918, 918, 944, 1134, 1140, 1152, 1155, 1167, 1246, 1292, 1304, 1312, 1313, 1321, 1336], "q = (0, 0, 3/2) ≡ (0, 1, 1/2)": [44, 44, 49, 49, 60, 64, 72, 73, 75, 75, 76, 76, 86, 86, 92, 92, 100, 113, 113, 116, 133, 133, 140, 143, 143, 149, 150, 150, 151, 168, 181, 181, 184, 184, 189, 200, 203, 203, 206, 209, 209, 209, 237, 238, 238, 239, 242, 242, 265, 265, 286, 286, 292, 292, 299, 299, 328, 328, 341, 353, 560, 561, 561, 568, 568, 570, 606, 606, 606, 606, 614, 631, 744, 744, 751, 759, 759, 762, 909, 916, 916, 918, 918, 944, 1137, 1143, 1143, 1147, 1147, 1252, 1289, 1297, 1297, 1312, 1344, 1344], "q = (0, 1/2, 1) ≡ (1/2, 1/2, 0)": [45, 49, 49, 56, 57, 60, 65, 69, 74, 75, 81, 81, 85, 95, 96, 100, 104, 109, 113, 119, 125, 133, 134, 137, 142, 145, 145, 162, 169, 172, 174, 175, 180, 187, 187, 190, 196, 199, 206, 216, 216, 227, 233, 242, 242, 248, 249, 249, 257, 261, 268, 271, 278, 295, 301, 316, 318, 322, 357, 360, 557, 559, 561, 566, 566, 569, 605, 607, 609, 610, 615, 628, 744, 746, 752, 759, 761, 761, 908, 915, 916, 918, 918, 943, 1132, 1136, 1142, 1146, 1154, 1258, 1293, 1295, 1298, 1315, 1339, 1344]}, "dispersion_cm-1": {"(ζ, 0, 0)": {"ζ = 0": [0, 0, 0, 56, 62, 65, 66, 76, 76, 76, 77, 81, 82, 98, 98, 103, 112, 112, 116, "…", 1298, 1305, 1310, 1310, 1320, 1350], "ζ = 3/4*": [47, 48, 50, 57, 59, 63, 68, 68, 71, 74, 77, 81, 87, 90, 93, "…", 1296, 1298, 1317, 1338, 1344], "ζ = 3/2": [45, 49, 49, 56, 57, 60, 65, 69, 74, 75, 81, 81, 85, 95, 96, "…", 1295, 1298, 1315, 1339, 1344]}, "(ζ, ζ, 0)": {"ζ = 0": [0, 0, 0, 56, 62, 65, 66, 76, 76, 76, 77, 81, 82, 98, 98, 103, 112, 112, 116, "…", 1298, 1305, 1310, 1310, 1320, 1350], "ζ = 1/3*": [36, 39, 48, 56, 62, 66, 67, 70, 73, 74, 77, 81, 85, 86, 96, "…", 1297, 1302, 1314, 1335, 1346], "ζ = 1/2": [45, 49, 49, 56, 57, 60, 65, 69, 74, 75, 81, 81, 85, 95, 96, "…", 1295, 1298, 1315, 1339, 1344]}, "(0, 0, ζ)": {"ζ = 0": [0, 0, 0, 56, 63, 65, 65, 76, 76, 76, 76, 82, 84, 98, 98, 103, 112, 112, 114, 125, 125, 136, 136, 141, "…", 1237, 1298, 1298, 1305, 1310, 1310, 1322], "ζ = 3/4*": [50, 50, 54, 55, 55, 59, 63, 63, 68, 80, 83, 83, 89, 89, 101, 107, 107, 115, 119, 119, 119, 128, "…", 1262, 1294, 1295, 1295, 1321, 1334, 1334], "ζ = 3/2": [44, 44, 49, 49, 60, 64, 72, 73, 75, 75, 76, 76, 86, 86, 92, 92, 100, 113, 113, 116, 133, 133, 140, "…", 1252, 1289, 1297, 1297, 1312, 1344, 1344]}}, "density_of_states": {"bin_width_cm-1": 100, "percent_of_modes": [16, 23, 17, 6, 0, 6, 6, 6, 0, 6, 0, 5, 3, 4]}, "mean_frequency_cm-1": 442, "mean_frequency_by_element_cm-1": {"Ba": 98, "Zr": 231, "B": 881, "O": 441}, "debye_temperature_of_the_mean_frequency_K": 847, "widest_gap_cm-1": 185, "branch_groups": [{"branches": 60, "range_cm-1": [0, 383], "kinetic_energy_percent": {"O": 55, "Ba": 35}}, {"branches": 6, "range_cm-1": [557, 570], "kinetic_energy_percent": {"O": 92}}, {"branches": 6, "range_cm-1": [602, 631], "kinetic_energy_percent": {"O": 88, "B": 11}}, {"branches": 6, "range_cm-1": [744, 763], "kinetic_energy_percent": {"B": 79, "O": 21}}, {"branches": 5, "range_cm-1": [906, 919], "kinetic_energy_percent": {"O": 97}}, {"branches": 1, "range_cm-1": [943, 944], "kinetic_energy_percent": {"O": 100}}, {"branches": 6, "range_cm-1": [1129, 1262], "kinetic_energy_percent": {"B": 71, "O": 29}}, {"branches": 6, "range_cm-1": [1289, 1350], "kinetic_energy_percent": {"B": 74, "O": 26}}], "zero_point_energy_meV_per_atom": 82.2, "vibrational_free_energy_meV_per_atom": {"50 K": 82, "100 K": 79, "200 K": 67, "298 K": 47, "600 K": -46, "1000 K": -221}, "vibrational_entropy_J_per_K_mol_atoms": {"50 K": 2.6, "100 K": 7.4, "200 K": 15.9, "298 K": 22.2, "600 K": 36.1, "1000 K": 47.7}, "isochoric_heat_capacity_J_per_K_mol_atoms": {"50 K": 4.6, "100 K": 9.6, "200 K": 14.6, "298 K": 17.4, "600 K": 21.8, "1000 K": 23.6}, "isochoric_specific_heat_at_298_K_J_per_g_K": 0.397, "mean_on_site_force_constant_N_per_m": {"Ba": 101, "Zr": 375, "B": 595, "O": 281}, "rms_displacement_along_one_axis_at_298_K_Å": {"Ba": 0.101, "Zr": 0.074, "B": 0.091, "O": 0.111}, "rms_displacement_along_one_axis_at_0_K_Å": {"Ba": 0.039, "Zr": 0.034, "B": 0.055, "O": 0.064}, "rms_displacement_by_axis_at_298_K_Å": {"Ba": {"c": 0.1, "perpendicular to c": 0.102}, "Zr": {"c": 0.067, "perpendicular to c": 0.077}, "B": {"c": 0.088, "perpendicular to c": 0.092}, "O": {"c": 0.105, "perpendicular to c": 0.114}}}, "structure": {"cell": {"a": 13.146, "c": 9.697}, "sites": [["Ba", "3a", 0, 0, 0], ["Ba", "18f", 0.0396, 0.4667, 0.309], ["Zr", "3b", 0, 0, 0.5], ["B", "18f", 0.0583, 0.1952, 0.248], ["O", "18f", -0.0032, 0.7459, 0.7961], ["O", "18f", 0.0382, 0.1495, 0.3839], ["O", "18f", 0.0443, 0.8656, 0.1677]], "relaxed_in": "r²SCAN", "starting_structure": "a guess, made by putting other elements into another crystal's structure, and relaxing or resizing it with learned potentials"}, "ground_state": {"method": "r²SCAN", "program": "dft", "energy_above_hull_meV_per_atom": 0, "magnetic_order": "none"}, "notes_on_the_results": {"notes": ["The zone's boundary is listed only where a wave doubles the cell. The softest mode there has 75% of its kinetic energy on Ba and 14% on O. Ba moves furthest."]}, "run_times": {"this_property": ["r²SCAN single point (32 atoms, 32 k-points): 28 s on 4 vCPUs (AMD EPYC).", "r²SCAN single point, 149 runs: from 8 s (32 atoms, 32 k-points) to 33 s (64 atoms, 16 k-points) on 16 vCPUs, summing to 52 min.", "r²SCAN DFPT permittivity and Born charges with their ground state (32 atoms, 3×3×3 k-mesh, further k-points of its own for the field's response): 20 s on 16 vCPUs (AMD EPYC).", "phonopy, phonon spectrum and thermal properties from given force constants (32 atoms): 10 s on 4 vCPUs (AMD EPYC).", "phonopy, phonon density of states from given force constants (32 atoms): 4 s on 4 vCPUs (AMD EPYC).", "phonopy, phonon dispersion from given force constants (32 atoms): 4 s on 4 vCPUs (AMD EPYC).", "Together these used 14 vCPU-hours."]}}